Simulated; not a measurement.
{"material": "P4₂/mnm CoGa₃(100) on F-43m AlAs(100)", "family": "metals on semiconductors and insulators", "design": {"substrate": "AlAs", "film": "CoGa3", "fit": 1}, "method": "One abrupt interface between two stoichiometric slabs in vacuum, at 0 K, with the film strained to the substrate. Indices are on the axes of each space group's standard setting. Each crystal was relaxed beforehand in r²SCAN+rVV10 in VASP. The learned potential PET-MAD ranked its faces and endings, and with D3 chose the arrangement, and but for magnetic metals and some other magnets set the film's thinning and inner displacements and each slab's far face, which DFT holds as they are. r²SCAN+rVV10 in our DFT code (PAW, 480 eV, dipole correction) relaxed up to 6 Å on each side of the interface, and the same atoms of each slab alone, for up to three pairs of endings. The values are those of the pair with the highest work of separation less the cost of its two cuts, which is the potential's less what the bare slabs gain in DFT. Band edges are those of the unstrained bulk crystals in HSE06, plus any spin–orbit shift from r²SCAN in VASP, lined up by the atoms' potentials in each slab's middle, and followed to the interface along any field there.", "check_against_measurements": {"summary": "The barriers were compared with published measurements on 249 pairs, whatever face was measured and with a pair's two barriers related by its measured gap, and were 0.45 eV off for electrons and 0.53 for holes (root mean square), with the largest misses on wide gaps. Their differences between two substrates under one metal beat predicting none, though for electrons only narrowly without the gaps of over 5 eV, but those between two metals on one substrate didn't: they were 0.44 eV off against 0.38, though 70% of those measured at 0.2 eV or more had the right sign. The works were compared with those of 62 pairs, mostly from liquid drops on ceramics or glass and then raised by 28% (the median by which the solid metals' calculated surface energies exceed their liquids' measured surface tensions), and were 0.76 J/m² too high on average, most of all on nitrides, SiC and diamond, and their differences were worse than predicting none (1.04 against 0.54 J/m²). The dipole is unchecked. Where two metals' barriers were calculated to differ by 0.65 eV or more, the measured difference was typically a third of that, so a ranking of metals is the calculation's, and may not hold in real contacts. The 25 electron barriers that were calculated at 0.6 eV or less, with 1.5 eV or more for holes, were 0.5 eV too low on average. About a fifth of the library was added after this comparison: most of its magnets, ordered alloys and semimetals, every crystal of over 24 atoms, and those with Pr, Nd or a noble gas. Eleven electron barriers with those metals, seven of them Cr's, were then 0.77 eV off, or 0.43 without Cr on BN, which was 2.2 eV too low. Three more were stopped unfinished.", "properties": {"electron barrier": {"bar": "missed, with an error in a change of substrate of 0.63 eV, against a bar of 0.40 and 1.31 for predicting no change", "least_change_taken_as_resolved": "0.65 eV"}, "hole barrier": {"bar": "missed, with an error in a change of substrate of 0.80 eV, against a bar of 0.40 and 1.71 for predicting no change", "least_change_taken_as_resolved": "0.8 eV"}}, "failed": {"a barrier's change between two metals on one substrate": "an error of 0.44 eV, against a bar of 0.40 and 0.38 for predicting no change", "work of separation": "an error in a change of 1.04 J/m², against a bar of 0.45 and 0.54 for predicting no change"}}, "known_limit": "Against measurements of liquid metals on crystals with a gap, this method's works of separation did worse than predicting no change. They are those of ideal, clean faces, and can be many times the measured ones, above all on diamond, SiC and nitrides. Our DFT code often warns that a k-mesh, which is shifted off Γ, lacks the crystal's symmetry. For 107 bulk crystals with that warning, the HSE06 gaps were within 0.1 eV of VASP's. Its effect on the slabs is untested.", "warnings": ["Nothing tests how far the two crystals would react in time, or whether this interface could be grown. Other faces, endings or oxygen contents can give very different values."], "caution": "Some of these results are doubtful; see the notes after them.", "substrate": {"formula": "AlAs", "space_group": "F-43m", "lattice_lengths_A": [5.667, 5.667, 5.667], "face": "(100)", "cells_in_the_ending": 2, "outer_planes_before_relaxing": "Al, As₂ at 1.4 Å, Al₂ at 2.8 Å", "on_the_relaxed_bare_face": "each element's outermost atom lies at a depth of 0.0 Å for As and 0.1 Å for Al", "hse06_gap_eV": 1.98, "r2scan_rvv10_gap_without_spin_orbit_coupling_eV": 1.76, "spin_orbit_coupling_included": true, "bare_ionisation_energy_eV": 5.73, "bare_electron_affinity_eV": 3.75}, "film": {"formula": "CoGa3", "space_group": "P4_2/mnm", "lattice_lengths_A": [6.161, 6.161, 6.355], "face": "(100)", "cells_in_the_ending": 1, "outer_planes_before_relaxing": "Ga, CoGa₂ at 0.9 Å, CoGa₂ at 2.1 Å (the cut goes through a plane of Ga₂, and leaves it partly filled, with Ga)", "on_the_relaxed_bare_face": "each element's outermost atom lies at a depth of 0.0 Å for Ga and 1.7 Å for Co", "note": "The lattice lengths are the unstrained crystal's, and the bare levels the strained film's.", "bare_work_function_eV": 4.36}, "fit": "4 cells of CoGa₃(100) on 10 of AlAs(100), with [010] along [02-1], in 160.6 Å² and 268 atoms; the film is strained by +2.8% and −0.3% in the plane and −0.6% along its normal", "values": {"electron_barrier_eV": 0.9, "hole_barrier_eV": 1.07, "work_of_separation_J_per_m2": 1.7, "shortest_distance_across_A": 2.33, "interface_dipole_eV": -0.3}, "standard_errors": {}, "definitions": {"electron_barrier_eV": "The substrate's conduction edge less the Fermi level.", "hole_barrier_eV": "The Fermi level less the substrate's valence edge.", "work_of_separation_J_per_m2": "The energy to part the interface into two relaxed slabs, with the film still strained.", "shortest_distance_across_A": "The shortest distance between an atom of the substrate and one of the film.", "interface_dipole_eV": "How far joining raises the film's levels against the substrate's, from where a common vacuum level puts them."}, "search": ["the learned potential PET-MAD, with D3's dispersion, relaxed 120 placings of 6 pairs of endings, and has a work of separation of 1.71 J/m² for this one", "AlAs(100) is made neutral by a partly filled outer plane, and ends, before relaxing and in 2 cells of its face, in Al, As₂ at 1.4 Å, Al₂ at 2.8 Å", "CoGa₃ ends, before relaxing and in one cell of its face, in Ga, CoGa₂ at 0.9 Å, CoGa₂ at 2.1 Å (the cut goes through a plane of Ga₂, and leaves it partly filled, with Ga)"], "other_endings": ["in the same DFT with AlAs ending in As, Al₂ at 1.4 Å, As₂ at 2.8 Å, which ranks 0.11 J/m² behind: electron barrier 1.03 eV, hole barrier 0.95 eV, dipole −1.36 eV and work of separation 1.90 J/m², with a bare ionisation energy of 6.66 eV for AlAs and Co–As nearest across (its joined cell's furthest atom, of Ga, moved 2.74 Å; less sure, for a field in a slab, states deep in a bare slab's gap, a rearranged joined cell and a rearranged bare slab)", "in the same DFT with CoGa₃ ending in Ga₂, CoGa₂ at 0.9 Å, CoGa₂ at 2.1 Å, which ranks 0.12 J/m² behind: electron barrier 0.83 eV, hole barrier 1.15 eV, dipole −0.18 eV and work of separation 1.52 J/m², with a bare work function of 4.40 eV for CoGa₃ and Co–Al nearest across (its joined cell's furthest atom, of Ga, moved 2.98 Å; less sure, for a rearranged joined cell and a rearranged bare slab)"], "bonding": "shortest distance across 2.33 Å (Co–Al, the film's atom first); contacts within 1.17 times their covalent radii and 0.7 Å of both atoms' shortest: Co–Al 3.1 per nm² at 2.33–2.51 Å, Ga–As 6.2 per nm² at 2.43–2.63 Å, Ga–Al 6.8 per nm² at 2.48–2.81 Å, Co–As 1.2 per nm² at 2.52–2.54 Å", "structure": {"cell_A": [[-4.007, 12.022, 0.0], [-12.022, -4.007, 0.0], [0.0, 0.0, 44.8]], "symbols": "Al As As Al Al As As Al Al As As Al Al As As Al Al As As Al Al As As Al Al As As Al Al As As Al Al As As Al Al As As Al Al As As Al Al As As Al Al As As Al Al As As Al Al As As Al Al As As Al Al As As Al Al As As Al Al As As Al Al As As Al Al As As Al Al As As Al Al As As Al Al As As Al Al As As Al Al As As Al Al As As Al Al As As Al Al As As Al Al As As Al Al As As Al Al As As Al Al As As Al Al As As Al Al As As Al Ga Ga Ga Co Co Ga Ga Ga Ga Ga Ga Co Co Ga Ga Ga Ga Ga Ga Co Co Ga Ga Ga Ga Ga Ga Co Co Ga Ga Ga Ga Ga Ga Co Co Ga Ga Ga Ga Ga Ga Co Co Ga Ga Ga Ga Ga Ga Co Co Ga Ga Ga Ga Ga Ga Co Co Ga Ga Ga Ga Ga Ga Co Co Ga Ga Ga Ga Ga Ga Co Co Ga Ga Ga Ga Ga Ga Co Co Ga Ga Ga Ga Ga Ga Co Co Ga Ga Ga Ga Ga Ga Co Co Ga Ga Ga Ga Ga Ga Co Co Ga Ga Ga Ga Ga Ga Co Co Ga Ga Ga Ga Ga Ga Co Co Ga Ga Ga", "substrate_atoms": 140, "positions_from_the_learned_potential_A": [[-10.02, 6.01, 7.13], [-10.02, 3.73, 6.95], [-6.01, 4.29, 6.95], [-12.02, 4.01, 8.42], [-8.01, 4.0, 8.42], [-8.03, 6.01, 9.87], [-8.0, 2.0, 9.87], [-10.02, 6.01, 11.29], [-10.02, 2.0, 11.29], [-10.02, 4.01, 12.7], [-6.01, 4.01, 12.7], [-8.01, 0.0, 14.12], [-8.01, 4.01, 14.12], [-8.01, 6.01, 15.54], [-8.01, 2.0, 15.54], [-10.02, 6.01, 16.95], [-10.02, 2.0, 16.95], [-10.02, 4.01, 18.37], [-6.01, 4.01, 18.37], [-8.0, -0.01, 19.78], [-8.01, 4.05, 19.78], [-8.09, 6.01, 21.28], [-7.97, 2.03, 21.15], [-6.01, 2.02, 22.61], [-6.09, 6.04, 22.69], [-10.07, 3.94, 24.08], [-6.0, 3.99, 24.08], [-8.05, 4.34, 25.4], [-10.02, -2.0, 7.13], [-14.02, 7.74, 6.95], [-10.02, 8.3, 6.95], [-16.03, 8.01, 8.42], [-12.02, 8.01, 8.42], [-8.03, -2.01, 9.87], [-12.01, 6.01, 9.87], [-10.02, -2.0, 11.29], [-14.03, 6.01, 11.29], [-14.03, 8.01, 12.7], [-10.02, 8.01, 12.7], [-12.02, 4.01, 14.12], [-12.02, 8.01, 14.12], [-8.01, -2.0, 15.54], [-12.02, 6.01, 15.54], [-10.02, -2.0, 16.95], [-14.03, 6.01, 16.95], [-14.03, 8.01, 18.37], [-10.02, 8.01, 18.37], [-12.02, 4.01, 19.76], [-12.01, 8.02, 19.77], [-7.91, -2.01, 21.2], [-12.03, 6.01, 21.18], [-10.13, 6.0, 22.72], [-9.93, 9.99, 22.69], [-14.04, 7.99, 24.02], [-10.1, 8.02, 24.12], [-12.12, 8.78, 25.4], [-14.02, 2.01, 7.13], [-2.0, 3.73, 6.95], [-10.02, 0.29, 6.95], [-4.01, 4.01, 8.42], [-12.02, -0.0, 8.42], [-12.04, 2.0, 9.87], [-12.01, -2.01, 9.87], [-2.0, 6.01, 11.29], [-2.0, 2.0, 11.29], [-2.0, 4.01, 12.7], [-10.02, 0.0, 12.7], [-0.0, 0.0, 14.12], [-12.02, 0.0, 14.12], [-12.02, 2.0, 15.54], [-12.02, -2.0, 15.54], [-14.03, 2.0, 16.95], [-2.0, 2.0, 16.95], [-2.0, 4.01, 18.37], [-10.02, 0.0, 18.37], [-4.01, 12.01, 19.78], [-12.02, 0.01, 19.76], [-12.02, 2.01, 21.18], [-12.02, -2.0, 21.17], [-9.96, -2.05, 22.51], [-9.96, 2.08, 22.51], [-2.19, 3.99, 23.83], [-9.9, 0.03, 23.82], [-12.07, -0.44, 24.81], [-6.01, 10.02, 7.13], [-6.01, 7.74, 6.95], [-14.03, 4.29, 6.95], [-8.01, 8.01, 8.42], [-4.01, 8.01, 8.42], [-4.02, 10.02, 9.87], [-3.99, 6.01, 9.87], [-6.01, 10.02, 11.29], [-6.01, 6.01, 11.29], [-6.01, 8.01, 12.7], [-14.03, 4.01, 12.7], [-4.01, 4.01, 14.12], [-4.01, 8.01, 14.12], [-4.01, 10.02, 15.54], [-4.01, 6.01, 15.54], [-6.01, 10.02, 16.95], [-6.01, 6.01, 16.95], [-6.01, 8.01, 18.37], [-14.03, 4.01, 18.37], [-4.02, 4.04, 19.78], [-4.01, 8.02, 19.78], [-3.98, 10.0, 21.22], [-4.08, 6.05, 21.23], [-2.03, 6.05, 22.56], [-13.98, 5.98, 22.62], [-6.03, 8.04, 24.16], [-13.8, 3.99, 24.09], [-3.88, 7.37, 25.12], [-6.01, 2.01, 7.13], [-6.01, -0.28, 6.95], [-2.0, 0.29, 6.95], [-8.01, -0.0, 8.42], [-4.01, -0.0, 8.42], [-4.02, 2.0, 9.87], [-8.0, 10.01, 9.87], [-6.01, 2.0, 11.29], [-6.01, -2.0, 11.29], [-6.01, 0.0, 12.7], [-2.0, 0.0, 12.7], [-8.01, 8.01, 14.12], [-4.01, 0.0, 14.12], [-4.01, 2.0, 15.54], [-8.01, 10.02, 15.54], [-6.01, 2.0, 16.95], [-6.01, -2.0, 16.95], [-6.01, 0.0, 18.37], [-2.0, 0.0, 18.37], [-8.02, 7.99, 19.8], [-4.01, -0.04, 19.77], [-4.08, 1.99, 21.11], [-7.98, 9.99, 21.22], [-5.98, 9.97, 22.64], [-2.08, 1.95, 22.47], [-5.89, 0.02, 24.06], [-2.01, -0.0, 23.94], [-3.86, 0.64, 25.4], [-15.27, 8.01, 37.85], [-1.36, 1.71, 37.0], [-4.59, 0.64, 36.99], [-14.6, 5.98, 36.86], [-2.62, 0.1, 35.75], [-7.36, 9.81, 36.0], [-4.65, 10.72, 36.0], [-3.31, 2.16, 34.89], [-12.33, -0.83, 34.79], [-1.14, 0.52, 33.94], [-4.06, -0.45, 33.94], [-5.99, 10.21, 33.93], [-11.99, -1.83, 32.72], [-7.16, 8.56, 32.73], [-4.07, 9.58, 32.73], [-15.31, 8.13, 31.81], [-6.3, 11.14, 31.81], [-1.44, 1.68, 30.9], [-4.55, 0.64, 30.86], [-14.62, 6.08, 30.85], [-2.61, 0.02, 29.69], [-7.48, 9.75, 29.69], [-4.55, 10.7, 29.68], [-3.34, 2.09, 28.88], [-12.41, -0.89, 28.83], [-1.2, 0.41, 27.64], [-4.08, -0.65, 27.65], [-6.01, 10.14, 27.87], [-12.09, -1.69, 26.79], [-6.98, 8.38, 26.51], [-4.1, 9.63, 26.7], [-12.04, -3.24, 25.11], [-9.26, 10.01, 37.85], [-7.37, -0.29, 37.0], [-10.6, -1.36, 36.99], [-8.59, 7.98, 36.86], [-8.63, -1.9, 35.75], [-13.37, 7.81, 36.0], [-10.66, 8.71, 36.0], [-9.32, 0.16, 34.89], [-6.32, 1.18, 34.79], [-7.15, -1.48, 33.94], [-10.07, -2.46, 33.94], [-12.0, 8.21, 33.93], [-5.98, 0.17, 32.72], [-13.17, 6.56, 32.73], [-10.08, 7.58, 32.73], [-9.3, 10.13, 31.81], [-12.31, 9.13, 31.81], [-7.44, -0.3, 30.87], [-10.54, -1.32, 30.85], [-8.63, 8.09, 30.89], [-8.59, -1.96, 29.65], [-13.48, 7.76, 29.63], [-10.56, 8.72, 29.66], [-9.2, 0.1, 28.67], [-6.28, 1.02, 28.75], [-7.1, -1.61, 27.56], [-10.0, -2.45, 27.59], [-11.97, 8.14, 27.75], [-6.09, 0.35, 26.56], [-13.15, 6.49, 26.62], [-9.95, 7.46, 26.57], [-7.99, -0.65, 25.23], [-13.27, 2.0, 37.85], [-3.36, 7.72, 37.0], [-6.59, 6.65, 36.99], [-12.59, -0.03, 36.86], [-4.62, 6.12, 35.75], [-5.36, 3.8, 36.0], [-2.65, 4.71, 36.0], [-5.31, 8.18, 34.89], [-14.33, 5.18, 34.79], [-3.14, 6.53, 33.94], [-6.06, 5.56, 33.94], [-3.99, 4.2, 33.93], [-14.0, 4.18, 32.72], [-5.16, 2.55, 32.73], [-2.06, 3.57, 32.73], [-13.31, 2.12, 31.81], [-4.3, 5.13, 31.81], [-3.43, 7.71, 30.88], [-6.51, 6.69, 30.9], [-12.63, 0.06, 30.9], [-4.58, 6.04, 29.69], [-5.46, 3.74, 29.67], [-2.52, 4.73, 29.66], [-5.29, 8.07, 28.76], [-14.34, 5.03, 28.78], [-3.09, 6.41, 27.6], [-5.95, 5.52, 27.61], [-3.97, 4.14, 27.85], [-14.1, 4.36, 26.58], [-5.17, 2.57, 26.61], [-2.38, 2.87, 26.46], [-4.04, 4.85, 25.48], [-7.26, 4.0, 37.85], [-9.37, 5.72, 37.0], [-12.61, 4.65, 36.99], [-6.58, 1.97, 36.86], [-10.63, 4.11, 35.75], [-11.37, 1.8, 36.0], [-8.66, 2.7, 36.0], [-11.32, 6.17, 34.89], [-8.32, 7.19, 34.79], [-9.15, 4.53, 33.94], [-12.07, 3.55, 33.94], [-10.0, 2.2, 33.93], [-7.99, 6.19, 32.72], [-11.17, 0.54, 32.73], [-8.07, 1.57, 32.73], [-7.3, 4.12, 31.81], [-10.31, 3.12, 31.81], [-9.47, 5.73, 30.9], [-12.56, 4.7, 30.88], [-6.6, 2.06, 30.86], [-10.62, 4.07, 29.7], [-11.47, 1.72, 29.7], [-8.53, 2.68, 29.73], [-11.29, 6.14, 28.79], [-8.25, 7.16, 28.83], [-9.17, 4.5, 27.79], [-12.11, 3.6, 27.83], [-9.98, 2.2, 27.97], [-8.0, 6.24, 26.85], [-11.23, 0.64, 26.85], [-8.07, 1.79, 26.64], [-11.9, 2.83, 25.42]], "relaxed_positions_A": [[-10.02, 6.01, 7.13], [-10.02, 3.73, 6.95], [-6.01, 4.29, 6.95], [-12.02, 4.01, 8.42], [-8.01, 4.0, 8.42], [-8.03, 6.01, 9.87], [-8.0, 2.0, 9.87], [-10.02, 6.01, 11.29], [-10.02, 2.0, 11.29], [-10.02, 4.01, 12.7], [-6.01, 4.01, 12.7], [-8.01, 0.0, 14.12], [-8.01, 4.01, 14.12], [-8.01, 6.01, 15.54], [-8.01, 2.0, 15.54], [-10.02, 6.01, 16.95], [-10.02, 2.0, 16.95], [-10.02, 4.01, 18.37], [-6.01, 4.01, 18.37], [-8.0, -0.01, 19.78], [-8.01, 4.05, 19.79], [-8.09, 6.01, 21.28], [-7.96, 2.03, 21.14], [-6.02, 2.01, 22.63], [-6.1, 6.04, 22.71], [-10.06, 3.94, 24.07], [-6.02, 3.99, 24.09], [-8.06, 4.2, 25.48], [-10.02, -2.0, 7.13], [-14.02, 7.74, 6.95], [-10.02, 8.3, 6.95], [-16.03, 8.01, 8.42], [-12.02, 8.01, 8.42], [-8.03, -2.01, 9.87], [-12.01, 6.01, 9.87], [-10.02, -2.0, 11.29], [-14.03, 6.01, 11.29], [-14.03, 8.01, 12.7], [-10.02, 8.01, 12.7], [-12.02, 4.01, 14.12], [-12.02, 8.01, 14.12], [-8.01, -2.0, 15.54], [-12.02, 6.01, 15.54], [-10.02, -2.0, 16.95], [-14.03, 6.01, 16.95], [-14.03, 8.01, 18.37], [-10.02, 8.01, 18.37], [-12.02, 4.01, 19.78], [-12.01, 8.01, 19.78], [-7.9, -2.02, 21.21], [-12.03, 6.01, 21.19], [-10.13, 5.99, 22.72], [-9.92, 9.97, 22.72], [-14.03, 7.99, 24.01], [-10.06, 7.99, 24.16], [-12.11, 8.76, 25.4], [-14.02, 2.01, 7.13], [-2.0, 3.73, 6.95], [-10.02, 0.29, 6.95], [-4.01, 4.01, 8.42], [-12.02, -0.0, 8.42], [-12.04, 2.0, 9.87], [-12.01, -2.01, 9.87], [-2.0, 6.01, 11.29], [-2.0, 2.0, 11.29], [-2.0, 4.01, 12.7], [-10.02, 0.0, 12.7], [0.0, 0.0, 14.12], [-12.02, 0.0, 14.12], [-12.02, 2.0, 15.54], [-12.02, -2.0, 15.54], [-14.03, 2.0, 16.95], [-2.0, 2.0, 16.95], [-2.0, 4.01, 18.37], [-10.02, 0.0, 18.37], [-4.01, 12.0, 19.79], [-12.02, 0.01, 19.77], [-12.02, 2.01, 21.18], [-12.02, -2.01, 21.17], [-9.96, -2.04, 22.51], [-9.95, 2.07, 22.52], [-2.18, 4.0, 23.83], [-9.88, 0.02, 23.83], [-12.05, -0.39, 24.83], [-6.01, 10.02, 7.13], [-6.01, 7.74, 6.95], [-14.03, 4.29, 6.95], [-8.01, 8.01, 8.42], [-4.01, 8.01, 8.42], [-4.02, 10.02, 9.87], [-3.99, 6.01, 9.87], [-6.01, 10.02, 11.29], [-6.01, 6.01, 11.29], [-6.01, 8.01, 12.7], [-14.03, 4.01, 12.7], [-4.01, 4.01, 14.12], [-4.01, 8.01, 14.12], [-4.01, 10.02, 15.54], [-4.01, 6.01, 15.54], [-6.01, 10.02, 16.95], [-6.01, 6.01, 16.95], [-6.01, 8.01, 18.37], [-14.03, 4.01, 18.37], [-4.02, 4.04, 19.79], [-4.02, 8.02, 19.78], [-4.0, 10.0, 21.23], [-4.08, 6.05, 21.24], [-2.03, 6.06, 22.58], [-14.0, 5.99, 22.63], [-6.04, 8.03, 24.21], [-13.79, 4.0, 24.1], [-3.87, 7.37, 25.18], [-6.01, 2.01, 7.13], [-6.01, -0.28, 6.95], [-2.0, 0.29, 6.95], [-8.01, -0.0, 8.42], [-4.01, -0.0, 8.42], [-4.02, 2.0, 9.87], [-8.0, 10.01, 9.87], [-6.01, 2.0, 11.29], [-6.01, -2.0, 11.29], [-6.01, 0.0, 12.7], [-2.0, 0.0, 12.7], [-8.01, 8.01, 14.12], [-4.01, 0.0, 14.12], [-4.01, 2.0, 15.54], [-8.01, 10.02, 15.54], [-6.01, 2.0, 16.95], [-6.01, -2.0, 16.95], [-6.01, 0.0, 18.37], [-2.0, 0.0, 18.37], [-8.02, 7.99, 19.8], [-4.01, -0.04, 19.78], [-4.08, 1.99, 21.13], [-7.98, 9.99, 21.22], [-5.99, 9.96, 22.67], [-2.08, 1.95, 22.49], [-5.86, 0.02, 24.05], [-2.01, 0.0, 23.97], [-3.86, 0.59, 25.46], [-15.27, 8.03, 37.87], [-1.35, 1.73, 37.01], [-4.59, 0.66, 37.01], [-14.6, 6.0, 36.88], [-2.62, 0.12, 35.77], [-7.36, 9.83, 36.02], [-4.65, 10.74, 36.02], [-3.3, 2.18, 34.91], [-12.33, -0.81, 34.81], [-1.14, 0.54, 33.96], [-4.06, -0.44, 33.96], [-5.99, 10.23, 33.95], [-11.99, -1.81, 32.74], [-7.16, 8.58, 32.75], [-4.06, 9.6, 32.74], [-15.31, 8.15, 31.83], [-6.3, 11.16, 31.83], [-1.48, 1.7, 30.95], [-4.52, 0.68, 30.9], [-14.62, 6.11, 30.84], [-2.59, 0.03, 29.69], [-7.49, 9.76, 29.7], [-4.57, 10.68, 29.71], [-3.34, 2.08, 28.88], [-12.42, -0.97, 28.87], [-1.23, 0.43, 27.65], [-4.12, -0.74, 27.66], [-5.99, 10.14, 27.88], [-12.09, -1.66, 26.78], [-6.98, 8.46, 26.57], [-4.08, 9.7, 26.7], [-12.02, -3.24, 25.16], [-9.26, 10.03, 37.87], [-7.37, -0.27, 37.01], [-10.6, -1.34, 37.01], [-8.58, 8.0, 36.88], [-8.63, -1.88, 35.77], [-13.37, 7.83, 36.02], [-10.66, 8.73, 36.02], [-9.32, 0.18, 34.91], [-6.32, 1.2, 34.81], [-7.15, -1.46, 33.96], [-10.07, -2.44, 33.96], [-12.0, 8.23, 33.95], [-5.98, 0.19, 32.74], [-13.17, 6.58, 32.75], [-10.07, 7.6, 32.74], [-9.3, 10.15, 31.83], [-12.31, 9.15, 31.83], [-7.47, -0.27, 30.89], [-10.51, -1.27, 30.87], [-8.63, 8.08, 30.88], [-8.59, -1.95, 29.65], [-13.49, 7.79, 29.62], [-10.55, 8.73, 29.67], [-9.2, 0.09, 28.63], [-6.25, 1.01, 28.77], [-7.0, -1.63, 27.63], [-9.99, -2.4, 27.59], [-11.97, 8.14, 27.76], [-6.11, 0.34, 26.55], [-13.21, 6.52, 26.67], [-9.97, 7.48, 26.65], [-7.95, -0.7, 25.24], [-13.27, 2.02, 37.87], [-3.36, 7.74, 37.01], [-6.59, 6.67, 37.01], [-12.59, -0.01, 36.88], [-4.62, 6.13, 35.77], [-5.36, 3.82, 36.02], [-2.65, 4.73, 36.02], [-5.31, 8.19, 34.91], [-14.33, 5.2, 34.81], [-3.14, 6.55, 33.96], [-6.06, 5.58, 33.96], [-3.98, 4.22, 33.95], [-14.0, 4.2, 32.74], [-5.15, 2.57, 32.75], [-2.06, 3.59, 32.74], [-13.31, 2.14, 31.83], [-4.29, 5.15, 31.83], [-3.47, 7.73, 30.92], [-6.48, 6.74, 30.93], [-12.63, 0.07, 30.91], [-4.58, 6.05, 29.68], [-5.45, 3.75, 29.67], [-2.52, 4.72, 29.66], [-5.26, 8.08, 28.78], [-14.32, 4.97, 28.81], [-3.02, 6.4, 27.65], [-5.94, 5.56, 27.59], [-3.97, 4.14, 27.84], [-14.12, 4.38, 26.57], [-5.21, 2.57, 26.63], [-2.39, 2.85, 26.47], [-4.04, 4.84, 25.49], [-7.26, 4.02, 37.87], [-9.37, 5.74, 37.01], [-12.6, 4.67, 37.01], [-6.58, 1.99, 36.88], [-10.63, 4.13, 35.77], [-11.37, 1.82, 36.02], [-8.66, 2.72, 36.02], [-11.32, 6.19, 34.91], [-8.32, 7.21, 34.81], [-9.15, 4.55, 33.96], [-12.07, 3.57, 33.96], [-10.0, 2.22, 33.95], [-7.98, 6.21, 32.74], [-11.16, 0.56, 32.75], [-8.07, 1.59, 32.74], [-7.3, 4.14, 31.83], [-10.3, 3.14, 31.83], [-9.48, 5.74, 30.91], [-12.54, 4.72, 30.91], [-6.59, 2.08, 30.86], [-10.61, 4.08, 29.7], [-11.48, 1.73, 29.7], [-8.54, 2.67, 29.73], [-11.33, 6.15, 28.83], [-8.2, 7.08, 28.83], [-9.2, 4.57, 27.79], [-12.11, 3.59, 27.82], [-9.97, 2.22, 27.95], [-7.99, 6.29, 26.75], [-11.33, 0.66, 26.95], [-8.07, 1.73, 26.65], [-11.89, 2.83, 25.4]], "largest_force_eV_per_A": 0.048}, "notes_on_the_results": {"warnings": ["AlAs's bare levels, and so the dipole, are those of its partly filled plane, and may be far from a real surface's. So may the line-up, where the crystals hardly bond.", "The joined cell has rearranged, moving an atom of Ga in CoGa₃ by 2.9 Å, and another search could end elsewhere.", "Alone, the slab of AlAs has rearranged, moving an atom of Al by 1.4 Å. Its bare levels are that slab's, and the work is measured against it.", "Alone, the slab of CoGa₃ has rearranged, moving an atom of Ga by 3.2 Å, much as in the joined cell. Its bare levels are that slab's, and the work is measured against it."]}, "run_times": ["structure search with the learned potential PET-MAD and D3 (268 atoms): 1,339 s on 16 vCPUs (AMD EPYC).", "r²SCAN+rVV10 potentials and edges of a bulk crystal in our DFT code (2 atoms): 4 s on 16 vCPUs (AMD EPYC).", "HSE06 band edges of a bulk crystal in our DFT code (2 atoms): 6 s on 16 vCPUs (AMD EPYC).", "r²SCAN+rVV10 relaxation of a slab in our DFT code, 7 runs (128 to 268 atoms): 153 to 1,782 s each on 16 vCPUs (AMD EPYC).", "r²SCAN+rVV10 single point of a slab in our DFT code, 7 runs (128 to 268 atoms): 71 to 563 s each on 16 vCPUs (AMD EPYC, Intel Xeon)."]}